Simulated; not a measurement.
{"subject": "Segregation of Cl to the Σ11 (332)[1-10] symmetric tilt boundary of Mo (bcc)", "series": ["Guests at the Σ11 (332)[1-10] symmetric tilt boundary of Mo (bcc), in which the guest changes", "Cl at the grain boundaries of Mo (bcc), in which the boundary changes", "Cl at the Σ11 (332)[1-10] symmetric tilt boundary of bcc metals, in which the host changes"], "method": "Plane-wave PAW r²SCAN, at a cutoff of 450 eV, with no spin–orbit coupling, zero-point energy or entropy. The periodic cell has 152 sites and one guest for every 0.93 nm² of the boundary, 10.3 Å from its images. Its size is fixed, and its second boundary, whose atoms are held, is 13.0 Å away. The learned potential PET-MAD proposed forms at the boundary from 66 starts. r²SCAN relaxed 6 of those forms, mostly the likeliest to be lowest. The perfect crystal, in a cell of 128 sites, was searched likewise. The starts had the guest both on sites and in holes, and an atom that it replaces goes to the perfect crystal. A guest beside a vacancy wasn't tried, and a large one may lie lower there. Relaxations ran to 0.015 eV/Å, looser than the program's default, on 4 k-points with a Gaussian smearing of 0.25 eV. Each energy is a single point on 24 k-points, at a smearing of 0.15 eV, with a search for lower electronic states, extrapolated to no smearing. In those the program solves a few k-points and interpolates to the rest, which isn't its default, and the search's trials take a coarser mesh. The other cells' meshes are about as dense. The other methods are such single points on r²SCAN's lowest structures, scaled to their own volume of Mo: PBEsol (390 eV, lengths × 0.9932) and RPBE (390 eV, lengths × 1.008). Neighbours are an element's atoms up to 1.25 times as far as its nearest. A segregation energy is a form's energy less that of the guest's lowest form in the perfect crystal, so a negative one means that the boundary binds it. Whether the guest would dissolve or precipitate isn't tested.", "known_errors": "In our tests on 14 cases in metals, twice the area moved the lowest segregation energy by 0.04 eV on average (6% of the mean size, and at most 0.20 eV), and the change in the work of separation by 0.05 eV on average (5% of the mean size, and at most 0.39 eV). Harder searches on other potentials found a form over 0.05 eV lower, in the bulk or at the boundary, in none of 40 random cases, and on the faces in 1 of 40.", "lab_check": "This sort missed its lab check, of segregation energies in metals. Differences between guests' enthalpies in one metal were off by 0.43 eV, or 139% of their measured size. The median of three of our higher-energy boundaries stood for a polycrystal. Ours is the lowest site's energy at 0 K, while a measurement is made hot, and averages over many sites.", "clean_boundary": {"method": "r²SCAN", "crystal": "bcc", "sigma": 11, "disorientation_deg": 50.48, "energy_J_m2": 1.934, "excess_volume_A": 0.22, "work_of_separation_J_m2": 4.58, "roomiest_hole_radius_A": 2.0, "roomiest_hole_radius_in_the_bulk_A": 1.76, "repeat_in_coincidence_cells": 1, "found_by": "A search of 5,443 trials on interatomic potentials, ranked by the learned PET-MAD, varied the grains' slide, the boundary's number of atoms and its repeat, at the crystal's composition. r²SCAN relaxed the lowest candidates, and this is the lowest of those that ended soundly, or the simplest that ties with it. Another form lies within 3% of its energy."}, "in_the_perfect_crystal": [{"form": "in place of Mo", "r²SCAN": {"site_without_the_guest": {"neighbours": "14 Mo at a mean 2.91 Å", "Voronoi_volume_A3": 15.6}, "guest_off_that_site_A": 0.47, "guest_to_neighbours_A": {"Mo": [2.49, 2.49, 2.49, 2.49, 2.77, 3.04, 3.05, 3.05, 3.05]}, "guest_Voronoi_volume_A3": 15.7, "largest_move_of_the_host_A": 0.09, "guest_Bader_charge_e": -0.8}}], "at_the_boundary": [{"form": "interstitial, 0.7 Å from the plane", "such_places_per_nm2": 8.59, "r²SCAN": {"nearest_site_of_the_clean_cell_A": 1.8, "guest_to_neighbours_A": {"Mo": [2.28, 2.29, 2.3, 2.6, 2.63, 2.66, 2.67]}, "guest_Voronoi_volume_A3": 13.4, "largest_move_of_the_host_A": 0.63, "guest_Bader_charge_e": -0.94, "segregation_energy_eV": -1.83}}, {"form": "in place of Mo, 0.5 Å from the plane", "such_places_per_nm2": 8.59, "r²SCAN": {"site_without_the_guest": {"neighbours": "12 Mo at a mean 2.84 Å", "Voronoi_volume_A3": 15.6}, "guest_off_that_site_A": 0.93, "guest_to_neighbours_A": {"Mo": [2.4, 2.48, 2.5, 2.51, 2.54, 2.66, 2.9]}, "guest_Voronoi_volume_A3": 15.9, "largest_move_of_the_host_A": 0.21, "guest_Bader_charge_e": -0.87, "segregation_energy_eV": -1.55}}, {"form": "interstitial, 0.7 Å from the plane", "such_places_per_nm2": 8.59, "r²SCAN": {"nearest_site_of_the_clean_cell_A": 1.26, "guest_to_neighbours_A": {"Mo": [2.29, 2.3, 2.32, 2.33, 2.34]}, "guest_Voronoi_volume_A3": 14.7, "largest_move_of_the_host_A": 1.13, "guest_Bader_charge_e": -0.89, "segregation_energy_eV": -1.53}}, {"form": "in place of Mo, 1.8 Å from the plane", "such_places_per_nm2": 8.59, "r²SCAN": {"site_without_the_guest": {"neighbours": "12 Mo at a mean 2.83 Å", "Voronoi_volume_A3": 15.5}, "guest_off_that_site_A": 0.98, "guest_to_neighbours_A": {"Mo": [2.43, 2.46, 2.48, 2.52, 2.54, 2.91, 3.0]}, "guest_Voronoi_volume_A3": 16.4, "largest_move_of_the_host_A": 0.77, "guest_Bader_charge_e": -0.84, "segregation_energy_eV": -1.46}}, {"form": "in place of Mo, 0.6 Å from the plane (the roomiest site)", "such_places_per_nm2": 8.59, "r²SCAN": {"site_without_the_guest": {"neighbours": "13 Mo at a mean 2.99 Å", "Voronoi_volume_A3": 17.8}, "guest_off_that_site_A": 0.8, "guest_to_neighbours_A": {"Mo": [2.35, 2.36, 2.49, 2.5]}, "guest_Voronoi_volume_A3": 17.8, "largest_move_of_the_host_A": 0.14, "guest_Bader_charge_e": -0.76, "segregation_energy_eV": -1.45}}, {"form": "interstitial, 1.7 Å from the plane", "such_places_per_nm2": 8.59, "r²SCAN": {"nearest_site_of_the_clean_cell_A": 1.3, "guest_to_neighbours_A": {"Mo": [2.24, 2.28, 2.29, 2.36, 2.37]}, "guest_Voronoi_volume_A3": 14.2, "largest_move_of_the_host_A": 1.09, "guest_Bader_charge_e": -0.91, "segregation_energy_eV": -1.12}}], "lowest_form": {"segregation_energy_eV": {"r²SCAN": -1.83, "PBEsol": -1.56, "RPBE": -1.46}, "agreement": "The methods agree on the sign. In r²SCAN, PBEsol and RPBE the boundary binds the guest. They span 0.37 eV, or 20% of the largest."}, "cohesion": {"method": "The cell is parted at the weakest cut that was found for the clean boundary (others may be as weak) by 13 Å of vacuum, with a dipole correction, and relaxed. The change in the work of separation is the guest's energy on the faces less that in its lowest form at the boundary (Rice and Wang's measure), so a positive one strengthens it and a negative one embrittles it. This is ideal brittle parting, with no plasticity, and it matters only as far as the guest gathers there. r²SCAN relaxed 3 of the potential's forms on the faces.", "lab_check": "This sort passed its lab check, of the sign of a guest's effect on cohesion in metals. Most of those measurements are loose, and the size of the change is unchecked.", "with_the_guest_in_its_lowest_form_on_or_just_under_either_face": {"form": "added, 1.7 Å beyond the outermost plane of a face", "r²SCAN": {"guest_to_neighbours_A": {"Mo": [2.49, 2.73, 2.73]}, "largest_move_of_the_host_A": 0.11, "guest_Bader_charge_e": -0.67, "change_in_work_function_eV": 0.13, "segregation_energy_eV": -6.59}, "change_in_work_of_separation_eV_per_guest": {"r²SCAN": -4.77, "PBEsol": -4.35, "RPBE": -4.75}, "at_this_coverage": {"r²SCAN": {"J_m2": -0.82, "percent_of_the_clean_work": -17.9}}, "agreement": "The methods agree on the sign. In r²SCAN, PBEsol and RPBE it lowers the work of separation of the boundary. They span 0.42 eV, or 9% of the largest."}, "with_the_guest_left_where_that_cut_finds_it": "the same form"}, "structure": {"about": "The lowest form at the boundary, relaxed in r²SCAN, in Å, from the guest outwards. The boundary is normal to z.", "cell": [[8.912, 5.225, 0.0], [-8.912, 5.225, 0.0], [0.0, 0.0, 25.967]], "atoms": "Cl 0.00 0.00 0.00; Mo 0.03 1.13 -1.99; Mo 0.04 -2.29 -0.04; Mo 0.03 1.17 1.98; Mo -2.18 -0.53 -1.32; Mo -2.25 -0.38 1.30; Mo 2.25 -0.52 -1.32; Mo 2.30 -0.39 1.30; Mo -2.17 2.03 0.01; Mo 2.22 2.03 0.01; Mo 0.03 -1.32 3.18; Mo 0.03 -1.48 -3.16; Mo 0.03 3.49 0.30; Mo -2.30 -3.30 0.00; Mo 2.36 -3.31 0.00; Mo -2.24 2.37 -2.54; Mo 2.31 2.37 -2.54; Mo -2.21 2.53 2.54; Mo 2.27 2.53 2.54; Mo -2.19 -2.72 2.52; Mo 2.24 -2.72 2.51; Mo -2.18 -2.88 -2.52; Mo -2.20 -0.02 -3.85; Mo 2.25 -2.88 -2.52; Mo 2.26 -0.02 -3.85; Mo -2.20 0.14 3.88; Mo 2.25 0.14 3.88; Mo 0.03 -4.21 1.79; Mo 0.03 -4.39 -1.68; Mo 0.03 1.41 -4.55; Mo -4.39 0.87 -1.68; Mo 0.02 1.58 4.57; Mo 4.46 0.87 -1.68; Mo -4.49 -1.86 0.28; Mo -4.40 1.05 1.82; Mo 4.55 -1.85 0.29; Mo 0.03 3.78 -3.15; Mo 4.46 1.05 1.82; Mo 0.03 3.93 3.19; Mo -4.39 -1.47 -3.12; Mo -4.43 -1.31 3.16; Mo 4.46 -1.47 -3.12; Mo 4.48 -1.31 3.16; Mo 0.03 -3.67 4.52; Mo 0.03 -3.85 -4.47; Mo 0.03 -1.00 -5.83; Mo 0.03 -0.81 5.86; Mo -2.20 -2.23 5.19; Mo 2.26 -2.23 5.19; Mo -2.19 -2.41 -5.16; Mo 2.26 -2.41 -5.16; Mo -2.21 2.82 -5.18; Mo 2.27 2.82 -5.18; Mo -2.21 3.00 5.20; Mo 2.26 3.00 5.20; Mo -4.43 1.38 -4.47; Mo 4.49 1.38 -4.47; Mo -4.43 1.56 4.51; Mo 4.48 1.56 4.51; Mo -6.65 -0.40 1.27; Mo -6.64 -0.54 -1.31; Mo 6.70 -0.40 1.27; Mo 6.70 -0.54 -1.31; Mo -2.21 0.43 -6.51; Mo 2.27 0.43 -6.51; Mo -2.21 0.62 6.54; Mo 2.26 0.62 6.54; Mo 0.03 4.25 -5.83; Mo 0.03 4.43 5.87; Mo -4.42 -0.99 -5.82; Mo -4.43 -0.80 5.86; Mo 4.48 -0.99 -5.82; Mo 0.03 1.86 -7.18; Mo 4.48 -0.81 5.86; Mo 0.03 2.06 7.22; Mo -6.64 -0.02 -3.83; Mo -6.65 0.14 3.87; Mo 6.71 -0.02 -3.83; Mo 6.70 0.14 3.87; Mo 0.03 -3.17 7.21; Mo 0.03 -3.37 -7.17; Mo -2.20 -1.74 7.85; Mo 2.25 -1.74 7.85; Mo -2.20 -1.95 -7.83; Mo 2.26 -1.95 -7.83; Mo 0.03 -0.52 -8.52; Mo 0.03 -0.31 8.56; Mo -4.43 1.86 -7.17; Mo 4.49 1.86 -7.17; Mo -4.43 2.06 7.21; Mo 4.49 2.06 7.21; Mo -2.20 3.28 -7.84; Mo 2.26 3.28 -7.84; Mo -2.20 3.48 7.86; Mo 2.25 3.49 7.86; Mo -6.65 0.44 -6.50; Mo -6.66 0.63 6.53; Mo 6.71 0.44 -6.50; Mo 6.71 0.63 6.53; Mo -2.21 0.90 -9.16; Mo 2.26 0.90 -9.16; Mo -2.21 1.10 9.19; Mo 2.26 1.10 9.19; Mo -4.43 -0.52 -8.51; Mo 4.49 -0.52 -8.51; Mo -4.43 -0.31 8.56; Mo 4.48 -0.31 8.56; Mo 0.03 4.71 -8.52; Mo 0.03 4.92 8.56; Mo 0.03 2.33 -9.86; Mo 0.02 2.55 9.89; Mo 0.03 -2.68 9.89; Mo 0.03 -2.90 -9.86; Mo -2.20 -1.24 10.46; Mo 2.25 -1.24 10.46; Mo -2.20 -1.49 -10.50; Mo 2.25 -1.49 -10.50; Mo -4.43 2.33 -9.86; Mo 4.48 2.33 -9.86; Mo -4.43 2.55 9.89; Mo 4.48 2.55 9.89; Mo 0.03 -0.05 -11.19; Mo -2.20 3.73 -10.50; Mo -6.66 0.90 -9.16; Mo 2.25 3.73 -10.50; Mo 0.03 0.21 11.37; Mo 6.71 0.90 -9.16; Mo -6.66 1.11 9.19; Mo 6.71 1.11 9.19; Mo -2.20 1.62 11.68; Mo 2.25 1.62 11.68; Mo -4.43 -0.05 -11.19; Mo -2.20 1.37 -11.77; Mo 4.48 -0.05 -11.19; Mo 2.25 1.37 -11.77; Mo -4.43 0.21 11.37; Mo 4.48 0.21 11.37; Mo 0.02 5.18 -11.19; Mo -2.20 -3.60 11.68; Mo 2.25 -3.60 11.68; Mo 0.03 -5.01 11.37; Mo -6.66 -1.24 10.46; Mo 6.71 -1.24 10.46; Mo -2.20 -3.85 -11.77; Mo 2.25 -3.85 -11.77; Mo 0.03 -2.40 -12.67; Mo 0.03 2.82 -12.67; Mo -2.20 -0.99 -12.98; Mo 2.25 -0.99 -12.98; Mo -4.43 -2.40 -12.67; Mo 4.48 -2.40 -12.67; Mo -6.66 -0.99 -12.98; Mo 6.71 -0.99 -12.98"}, "run_times": ["relaxations with the learned potential PET-MAD, which propose the guest's sites, 3 runs (128 to 152 atoms): 161 to 616 s each on 16 vCPUs (AMD EPYC).", "r²SCAN relaxation, 15 runs (128 to 153 atoms): 177 to 1,111 s each on 8 vCPUs (AMD EPYC, Intel Xeon).", "r²SCAN single point, with a search for lower electronic states, in the DFT code, 2 runs (128 to 152 atoms): 340 to 1,422 s each on 16 vCPUs (AMD EPYC).", "r²SCAN single point, with a search for lower electronic states, in the DFT code (128 atoms): 35 s on one H100.", "PBEsol stresses of the perfect crystal, for its lattice, in the DFT code (1 atoms): 5 s on 16 vCPUs (AMD EPYC).", "PBEsol single point, with a search for lower electronic states, in the DFT code, 6 runs (128 to 153 atoms): 23 to 30 s each on one H200.", "RPBE stresses of the perfect crystal, for its lattice, in the DFT code (1 atoms): 4 s on 16 vCPUs (AMD EPYC).", "RPBE single point, with a search for lower electronic states, in the DFT code (128 atoms): 24 s on one H100.", "RPBE single point, with a search for lower electronic states, in the DFT code, 5 runs (128 to 153 atoms): 22 to 34 s each on one H200.", "r²SCAN single point, with a search for lower electronic states, in the DFT code, 8 runs (152 to 153 atoms): 39 to 62 s each on one H200.", "r²SCAN relaxation, 2 runs (152 atoms): 20 to 21 s each on one H200.", "r²SCAN relaxation, 3 runs (152 to 153 atoms): 538 to 597 s each on 16 vCPUs (AMD EPYC, Intel Xeon)."]}